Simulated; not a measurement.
{"formula": "FeRu4Ga3", "space_group": "I4/mmm", "property": "Bader charges", "method": {"name": "r²SCAN, with Bader's analysis of the density", "program": "our DFT code", "known_error": "In our tests on over 100 crystals, our DFT code's and VASP's mean charges of an element differed by 0.01 e in the median, and by about 0.3 e at most, in perchlorates, where our DFT code's match a calculation with all the electrons."}, "notes": ["A Bader charge is not an oxidation state: in a salt it's usually smaller, and in an alloy it also counts how the atoms share the space.", "Our own script averages the atoms' charges, and gives any maximum of the density on a bond between two like atoms of a non-metal or metalloid to those atoms.", "Electrons between the atoms, as in an electride, count as an atom's unless the density has a maximum there.", "The remaining notes are on the crystal's structure and ground state.", "r²SCAN can give a metal moments that are too large, or that the real one lacks, and can choose the wrong order."], "values": {"mean_charges_e": {"Fe": 0.6, "Ru": -0.54, "Ga": 0.52}, "mean_basin_volumes_Å3": {"Fe": 10.0, "Ru": 16.0, "Ga": 10.8}}, "structure": {"cell": {"a": 4.218, "c": 11.968}, "sites": [["Fe", "2a", 0, 0, 0], ["Ru", "8g", 0, 0.5, 0.1239], ["Ga", "2b", 0, 0, 0.5], ["Ga", "4e", 0, 0, 0.2494]], "relaxed_in": "r²SCAN", "starting_structure": "a guess, made by putting other elements into another crystal's structure, and relaxing or resizing it with learned potentials"}, "ground_state": {"method": "r²SCAN", "program": "our DFT code", "energy_above_hull_meV_per_atom": 0, "magnetic_order": "antiferromagnetic"}, "run_times": {"this_property": ["Our DFT code, r²SCAN single point with Bader charges (16 atoms, 480 k-points, spin-polarised): 55 s on 16 vCPUs (AMD EPYC)."]}}